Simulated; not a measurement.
{"material": "amorphous SiO₂ on 4H-SiC(0001), slab 2 of 3", "what": "A dielectric film's permittivity, and the inverse capacitance of its ideal interface, calculated in r²SCAN+rVV10", "check_against_measurements": "Neither the interface capacitance nor the permittivity was checked against measurements on such a channel. On six capacitors the same method's interface capacitance failed its check, doing worse than guessing. So it is only this model interface's, and shouldn't be taken for a real device's.", "starting_cell": "A slab has 16 Å of the channel, at r²SCAN's lattice from VASP, under 13 Å of the insulator, in a cell of 57 Å² with vacuum on both sides. Hydrogen closes the channel's back, and one of its deep planes is held. The film is one small network of tetrahedra, which stands in for the glass but repeats with the cell. Its own bonds all join a cation to an anion, hydrogen closes its top, and the interface is abrupt, with no interlayer. The channel has 7 cut bonds. By our own rule, those of its less electronegative atoms go to the film's anions, and any others to its cations. 16 networks were annealed by switching bonds under a model of springs. The learned potential PET-MAD relaxed 12 of low energy, of which 12 kept their bonds. r²SCAN in our DFT code (PAW, 500 eV) relaxed the lowest 3 of those to 0.04 eV/Å. The runs that made it aren't among those below.", "relaxation": "r²SCAN+rVV10 in our DFT code relaxed that cell again, to 0.01 eV/Å, on r²SCAN's lattice, at which it leaves the channel in slight tension (about 0.6% in Ge), with no spin and with only its lowest 3 Å held. No atom moved more than 0.16 Å. It wasn't searched for unstable modes.", "warnings": ["The channel is only about 2 to 3 nm thick, so it is a quantum well and not a wafer's inversion layer. The inverse capacitance includes the carriers' depth in it, and so depends on its thickness, on their sign and density, and on whether the interface holds them. In many such cells they spread through the whole well.", "The k-mesh is too coarse to resolve the subbands away from Γ, or any other valleys, and there is no spin–orbit coupling. Neither effect was tested.", "So small a cell of a glass gives only rough values."], "definitions": "The permittivity is along the film's normal. For a film of thickness t, 1/C per area is t/(ε ε₀) plus this one interface's inverse capacitance, and a capacitor's other interface adds its own. t counts from an arbitrary plane between the two sides, at the height 24.13 Å in the structure below, and each Å by which that plane is moved into the film adds 11.29/ε m²/F. A negative value only means that the film acts thinner than t. The added oxide thickness is the same quantity in Å of SiO₂. The channel's quantum capacitance is left out, and is a further term in series, which can be far larger.", "with_relaxed_ions": {"method": "r²SCAN+rVV10, on 4×4 k-points with 0.026 eV of Fermi–Dirac smearing. A charged sheet over the film draws in 3×10¹² holes per cm², and the values come from a straight line through the potential's change in the film. The ions relax in its field, at 0 K, with the film free along its normal and in shear but clamped in its plane. Constant forces cancel those that the first relaxation left.", "program": "Our DFT code (PAW, 500 eV)", "known_error": "The inverse capacitance depends on the model by several m²/F. Two of CaF₂ on Si(111), with 20 and 30 Å of Si, differ by 3.2. Four of SiO₂ on Si(001), with different bonding, were nearly 5 apart in a trial, which missed our bar of 2.9. The permittivity's error is unknown here. In thicker, unstrained crystalline films on metals it was a median of 4% from measurements, but four of five above 30 were 18 to 110% too high.", "warnings": ["Some of these results are doubtful; see the notes after them."], "why_null": "The film is too thin or uneven for one permittivity, which varies by 11% in its middle. The inverse capacitance's own estimated error is 2.3 m²/F. This polar slab has a field of its own, stronger than the gate's. That holds the holes against the interface, which lowers the inverse capacitance.", "errors_from_the_lines_bend_and_any_leak_alone": {"permittivity": 0.4, "inverse_capacitance_m2_per_F": 2.0}, "static_permittivity": null, "inverse_interface_capacitance_m2_per_F": null, "added_oxide_thickness_A": null, "notes_on_the_results": {"warnings": ["The gate stack's results may be inaccurate because the permittivity varies by 10.9% near the middle of the film. Use a thicker film of one material."]}}, "with_frozen_ions": {"method": "r²SCAN+rVV10, on 4×4 k-points with 0.026 eV of Fermi–Dirac smearing. A charged sheet over the film draws in 3×10¹² holes per cm², and the values come from a straight line through the potential's change in the film. The ions are frozen.", "program": "Our DFT code (PAW, 500 eV)", "known_error": "The inverse capacitance depends on the model by several m²/F. Two of CaF₂ on Si(111), with 20 and 30 Å of Si, differ by 3.2. Four of SiO₂ on Si(001), with different bonding, were nearly 5 apart in a trial, which missed our bar of 2.9. The permittivity's error is unknown here. In thicker, unstrained crystalline films on metals it was 5% too high on average.", "warnings": ["Some of these results are doubtful; see the notes after them."], "why_null": "The film is too thin or uneven for one permittivity, which varies by 6% in its middle. The inverse capacitance's own estimated error is 2.2 m²/F. This polar slab has a field of its own, stronger than the gate's. That holds the holes against the interface, which lowers the inverse capacitance.", "errors_from_the_lines_bend_and_any_leak_alone": {"permittivity": 0.1, "inverse_capacitance_m2_per_F": 2.0}, "electronic_permittivity": null, "inverse_interface_capacitance_m2_per_F": null, "added_oxide_thickness_A": null, "notes_on_the_results": {"warnings": ["The gate stack's results may be inaccurate because the permittivity varies by 5.6% near the middle of the film. Use a thicker film of one material."]}}, "structure": {"about": "As relaxed above.", "cell_in_the_plane_A": [[8.139, 0.0], [4.069, 7.048]], "symbols": "Si Si Si Si Si Si Si C C C C C C C Si Si Si Si Si Si Si C C C C C C C Si Si Si Si Si Si Si C C C C C C C Si Si Si Si Si Si Si C C C C C C C Si Si Si Si Si Si Si C C C C C C C Si Si Si Si Si Si Si C C C C C C C Si Si Si Si Si Si Si C C C C C C C H H H H H H H Si Si Si Si Si Si Si Si Si Si Si Si Si Si Si Si Si Si Si O O O O O O O O O O O O O O O O O O O O O O O O O O O O O O O O O O O O O O O H H H H H", "positions_A": "8.12 0.00 23.42; 2.33 2.02 23.27; 5.21 1.03 23.32; 4.64 4.02 23.28; 7.56 3.04 23.23; 7.02 6.02 23.32; 9.88 5.02 23.22; 3.48 0.66 22.68; 2.91 3.69 22.63; 5.81 2.69 22.65; 5.24 5.72 22.78; 8.72 1.66 22.72; 8.14 4.70 22.58; 10.46 6.73 22.74; 3.49 0.66 20.79; 2.91 3.69 20.76; 5.81 2.69 20.78; 5.23 5.71 20.83; 8.72 1.67 20.81; 8.14 4.70 20.74; 10.47 6.73 20.82; 1.74 0.33 20.18; 4.07 2.34 20.15; 3.49 5.38 20.18; 6.98 1.34 20.17; 6.38 4.37 20.16; 9.30 3.34 20.15; 8.73 6.38 20.15; 1.74 0.33 18.28; 4.07 2.35 18.27; 3.49 5.38 18.28; 6.98 1.34 18.27; 6.39 4.37 18.27; 9.30 3.35 18.27; 8.73 6.38 18.27; 3.49 0.67 17.64; 2.91 3.70 17.64; 5.81 2.68 17.64; 5.23 5.71 17.64; 8.72 1.67 17.64; 8.14 4.70 17.64; 10.47 6.71 17.64; 3.49 0.67 15.75; 2.91 3.69 15.76; 5.81 2.68 15.75; 5.23 5.71 15.75; 8.72 1.68 15.75; 8.14 4.70 15.76; 10.47 6.71 15.75; 0.00 0.00 15.12; 2.33 2.02 15.13; 5.23 1.01 15.13; 4.65 4.03 15.13; 7.56 3.02 15.13; 6.98 6.04 15.13; 9.88 5.04 15.13; 4.07 7.05 13.24; 2.33 2.01 13.24; 5.23 1.01 13.24; 4.65 4.03 13.24; 7.56 3.02 13.24; 6.98 6.04 13.24; 9.88 5.03 13.24; 3.49 0.67 12.60; 2.91 3.69 12.60; 5.81 2.69 12.60; 5.23 5.71 12.60; 8.72 1.68 12.60; 8.14 4.70 12.60; 10.46 6.71 12.60; 3.49 0.67 10.72; 2.91 3.69 10.72; 5.81 2.69 10.72; 5.23 5.71 10.72; 8.72 1.68 10.72; 8.14 4.70 10.72; 10.46 6.71 10.72; 1.74 0.34 10.09; 4.07 2.35 10.09; 3.49 5.37 10.09; 6.98 1.34 10.09; 6.39 4.36 10.09; 9.30 3.36 10.09; 8.72 6.38 10.09; 1.74 0.34 8.20; 4.07 2.35 8.20; 3.49 5.37 8.20; 6.98 1.34 8.20; 6.39 4.36 8.20; 9.30 3.36 8.20; 8.72 6.38 8.20; 3.49 0.67 7.60; 2.91 3.69 7.60; 5.81 2.69 7.60; 5.23 5.71 7.60; 8.72 1.68 7.60; 8.14 4.70 7.60; 10.46 6.71 7.60; 3.49 0.67 6.50; 2.91 3.69 6.50; 5.81 2.68 6.50; 5.23 5.71 6.50; 8.72 1.68 6.50; 8.14 4.70 6.50; 10.46 6.71 6.50; 8.97 2.97 37.45; 10.36 6.64 35.39; 8.96 1.79 30.17; 2.40 1.98 32.83; 7.92 0.13 26.67; 3.96 4.12 34.45; 5.02 4.62 30.53; 8.54 6.69 32.99; 7.79 3.09 27.83; 3.95 2.94 37.30; 9.42 6.83 28.37; 6.26 6.68 28.54; 6.60 4.17 33.01; 3.99 2.41 25.52; 4.92 2.74 28.32; 8.27 4.62 25.47; 8.14 2.06 34.68; 10.91 6.53 30.89; 5.25 0.24 38.18; 6.01 5.60 29.71; 1.55 2.33 31.50; 7.23 2.81 33.59; 11.13 5.33 34.87; 8.53 4.29 27.02; 3.23 3.28 33.28; 2.41 3.30 37.64; 7.27 5.82 24.96; 5.40 4.70 33.96; 3.87 2.50 27.11; 7.82 6.58 28.05; 5.40 1.32 28.89; 9.74 4.93 24.84; 7.73 0.78 30.53; 5.03 1.26 24.96; 12.13 7.05 25.05; 8.34 3.04 29.35; 3.85 5.40 31.31; 10.51 6.65 27.15; 9.02 6.90 34.52; 1.94 1.08 29.23; 9.89 6.78 32.10; 3.43 0.78 32.53; 4.23 1.39 37.65; 8.04 1.67 27.12; 5.95 3.81 31.57; 7.62 3.24 24.85; 4.28 3.60 29.50; 10.02 6.00 29.62; 9.92 6.44 36.93; 7.31 0.84 35.30; 5.13 6.44 27.37; 4.51 3.83 24.91; 1.36 1.51 33.98; 2.51 2.06 24.91; 4.23 3.15 35.71; 7.78 5.26 32.86; 8.54 3.08 35.88; 6.23 3.49 27.75; 4.82 3.82 38.09; 8.70 1.60 37.93; 8.20 3.98 38.21; 8.57 6.35 39.04; 6.37 0.88 38.92"}, "run_times": ["r²SCAN+rVV10 relaxation of the stack in our DFT code (168 atoms): 130 s on 32 vCPUs (AMD EPYC).", "r²SCAN+rVV10 gating of the stack with frozen ions in our DFT code (168 atoms): 480 s on 16 vCPUs (AMD EPYC).", "r²SCAN+rVV10 gating of the stack with relaxed ions in our DFT code (168 atoms): 889 s on 32 vCPUs (AMD EPYC)."]}